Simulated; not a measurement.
{"series": "O replaced by 2 Br, on bare amorphous Al₂O₃", "what_changes": "the coverage", "about": "These values are gathered from the members' own records, and the series may have further members that aren't given here. A pair of members is compared in the methods that have both. The methods disagree on it if two put it in opposite orders, each by more than any stated margin, and it's otherwise too close to tell if one is within that margin. Signs are counted likewise. A percentage is null where the mean size is within the margin. Agreement between methods doesn't show that they're right.", "quantities": [{"quantity": "the mean energy of O(surface) + 2 HBr(g) → 2 Br(surface) + H₂O(g), in eV", "methods_and_checks": ["r²SCAN+rVV10, on the lowest structures that a search on learned potentials and DFT's relaxations found. A mean or a change counts from the starting surface. RPBE, rev-vdW-DF2 and HSE06 are single points on the r²SCAN+rVV10 structures and lattice, and of those only rev-vdW-DF2 has dispersion. The cell keeps the untreated lattice, so a modified layer can be strained. Energies have no zero-point, thermal or spin–orbit terms, and none is a barrier. These values haven't been checked against measurements."], "members": [{"member": "0.9 per nm²", "note": "Back bonds broken in the cell, besides those of the atoms that were exchanged: 1. Added atoms that lie beneath a neighbour: 0. New bonds among the surface's own atoms: 2 Al–O.", "r²SCAN+rVV10": -2.15, "RPBE": -1.61, "rev-vdW-DF2": -1.99, "HSE06": -1.88}, {"member": "2.7 per nm²", "note": "Back bonds broken in the cell, besides those of the atoms that were exchanged: 1. Added atoms that lie beneath a neighbour: 0. Atoms other than H, N, O, S and halogens that lie over 1.2 Å from the starting places that they best match: 2 Al (up to 1.8 Å). New bonds among the surface's own atoms: 3 Al–O.", "r²SCAN+rVV10": -1.45, "RPBE": -0.86, "rev-vdW-DF2": -1.28, "HSE06": -1.2}, {"member": "5.4 per nm²", "note": "Back bonds broken in the cell, besides those of the atoms that were exchanged: 12. Added atoms that lie beneath a neighbour: 2. Atoms other than H, N, O, S and halogens that lie over 1.2 Å from the starting places that they best match: 9 Al (up to 5.0 Å; 3 lifted by over 1.5 Å, and at most 5.0). With so many moved, another matching of the atoms could give far fewer broken and new bonds. New bonds among the surface's own atoms: 16 Al–O. Its own record lists a doubt.", "r²SCAN+rVV10": -0.71, "RPBE": -0.42, "rev-vdW-DF2": -0.65, "HSE06": -0.55}], "agreement": {"margin": 0.03, "all methods": {"on_each_member's_sign": {"agree": 3, "disagree": 0}, "on_each_pair's_order": {"agree": 3, "disagree": 0}}, "RPBE against r²SCAN+rVV10": {"on_each_member's_sign": {"agree": 3, "disagree": 0}, "on_each_pair's_order": {"agree": 3, "disagree": 0}, "mean_difference": 0.473, "mean_absolute_difference_as_percent_of_the_mean_size": 32.9, "mean_absolute_difference_in_changes_between_members_as_percent_of_their_mean_size": 20.8}, "rev-vdW-DF2 against r²SCAN+rVV10": {"on_each_member's_sign": {"agree": 3, "disagree": 0}, "on_each_pair's_order": {"agree": 3, "disagree": 0}, "mean_difference": 0.13, "mean_absolute_difference_as_percent_of_the_mean_size": 9.0, "mean_absolute_difference_in_changes_between_members_as_percent_of_their_mean_size": 7.6}, "HSE06 against r²SCAN+rVV10": {"on_each_member's_sign": {"agree": 3, "disagree": 0}, "on_each_pair's_order": {"agree": 3, "disagree": 0}, "mean_difference": 0.227, "mean_absolute_difference_as_percent_of_the_mean_size": 15.8, "mean_absolute_difference_in_changes_between_members_as_percent_of_their_mean_size": 7.6}}}, {"quantity": "the rise of the vacuum level over the slab's inside, in eV", "methods_and_checks": ["r²SCAN+rVV10, on the lowest structures that a search on learned potentials and DFT's relaxations found. A mean or a change counts from the starting surface. RPBE, rev-vdW-DF2 and HSE06 are single points on the r²SCAN+rVV10 structures and lattice, and of those only rev-vdW-DF2 has dispersion. The cell keeps the untreated lattice, so a modified layer can be strained. Energies have no zero-point, thermal or spin–orbit terms, and none is a barrier. These values haven't been checked against measurements. A rebuilt layer's shift of levels depends on the structure that its search ended in, which all the methods share. In 76 such layers a second search moved it by a mean 22% (0.24 eV) in r²SCAN+rVV10, and by up to 2 eV, with a change of sign. It moved 78 plain overlayers' shifts by a mean 4%, and seven of those by 0.05 to 0.5 eV."], "members": [{"member": "0.9 per nm²", "r²SCAN+rVV10": 0.64, "RPBE": 0.63, "rev-vdW-DF2": 0.58, "HSE06": 0.65}, {"member": "2.7 per nm²", "r²SCAN+rVV10": 0.66, "RPBE": 0.65, "rev-vdW-DF2": 0.57, "HSE06": 0.67}, {"member": "5.4 per nm²", "note": "Its own record lists a doubt.", "r²SCAN+rVV10": 1.39, "RPBE": 1.36, "rev-vdW-DF2": 1.26, "HSE06": 1.41}], "agreement": {"margin": 0.03, "all methods": {"on_each_member's_sign": {"agree": 3, "disagree": 0}, "on_each_pair's_order": {"agree": 2, "disagree": 0, "too_close_to_tell": 1}}, "RPBE against r²SCAN+rVV10": {"on_each_member's_sign": {"agree": 3, "disagree": 0}, "on_each_pair's_order": {"agree": 2, "disagree": 0, "too_close_to_tell": 1}, "mean_difference": -0.0167, "mean_absolute_difference_as_percent_of_the_mean_size": 1.9, "mean_absolute_difference_in_changes_between_members_as_percent_of_their_mean_size": 2.7}, "rev-vdW-DF2 against r²SCAN+rVV10": {"on_each_member's_sign": {"agree": 3, "disagree": 0}, "on_each_pair's_order": {"agree": 2, "disagree": 0, "too_close_to_tell": 1}, "mean_difference": -0.0933, "mean_absolute_difference_as_percent_of_the_mean_size": 10.4, "mean_absolute_difference_in_changes_between_members_as_percent_of_their_mean_size": 9.3}, "HSE06 against r²SCAN+rVV10": {"on_each_member's_sign": {"agree": 3, "disagree": 0}, "on_each_pair's_order": {"agree": 2, "disagree": 0, "too_close_to_tell": 1}, "mean_difference": 0.0133, "mean_absolute_difference_as_percent_of_the_mean_size": 1.5, "mean_absolute_difference_in_changes_between_members_as_percent_of_their_mean_size": 1.3}}}, {"quantity": "the energy to take off AlBr₃(g), in eV", "methods_and_checks": ["r²SCAN+rVV10. Each value is one local removal from the lowest structure that a search found, with ligands from within 5 Å. What stays behind was only relaxed, so a value is an upper bound, and can jump by several eV between members with the atom that was within reach and how well its hole heals. All the methods share those structures, so their agreement doesn't make such a jump a trend in etching. None has been checked against a measurement. RPBE, rev-vdW-DF2 and HSE06 are single points on the r²SCAN+rVV10 structures and lattice, and of those only rev-vdW-DF2 has dispersion. The cell keeps the untreated lattice, so a modified layer can be strained. Energies have no zero-point, thermal or spin–orbit terms, and none is a barrier."], "members": [{"member": "2.7 per nm²", "note": "Bonds cut: 2 Al–O and 2 Al–Br. It had 2 of its 3 ligands, and took 1 from other atoms.", "r²SCAN+rVV10": 4.38, "RPBE": 2.49, "rev-vdW-DF2": 3.96, "HSE06": 3.5}, {"member": "5.4 per nm²", "note": "Bonds cut: 2 Al–Br. It had 3 of its 3 ligands already. Its own record lists a doubt.", "r²SCAN+rVV10": 1.26, "RPBE": 0.15, "rev-vdW-DF2": 1.11, "HSE06": 0.62}], "agreement": {"margin": 0.03, "all methods": {"on_each_member's_sign": {"agree": 2, "disagree": 0}, "on_each_pair's_order": {"agree": 1, "disagree": 0}}, "RPBE against r²SCAN+rVV10": {"on_each_member's_sign": {"agree": 2, "disagree": 0}, "on_each_pair's_order": {"agree": 1, "disagree": 0}, "mean_difference": -1.5, "mean_absolute_difference_as_percent_of_the_mean_size": 53.2, "mean_absolute_difference_in_changes_between_members_as_percent_of_their_mean_size": 25.0}, "rev-vdW-DF2 against r²SCAN+rVV10": {"on_each_member's_sign": {"agree": 2, "disagree": 0}, "on_each_pair's_order": {"agree": 1, "disagree": 0}, "mean_difference": -0.285, "mean_absolute_difference_as_percent_of_the_mean_size": 10.1, "mean_absolute_difference_in_changes_between_members_as_percent_of_their_mean_size": 8.7}, "HSE06 against r²SCAN+rVV10": {"on_each_member's_sign": {"agree": 2, "disagree": 0}, "on_each_pair's_order": {"agree": 1, "disagree": 0}, "mean_difference": -0.76, "mean_absolute_difference_as_percent_of_the_mean_size": 27.0, "mean_absolute_difference_in_changes_between_members_as_percent_of_their_mean_size": 7.7}}}]}